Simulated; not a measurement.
{"formula": "Mg3MnN3", "space_group": "P6_3/mmc", "property": "Bader charges", "method": {"name": "r²SCAN, with Bader's analysis of the density", "program": "our DFT code", "known_error": "In our tests on over 100 crystals, our DFT code's and VASP's mean charges of an element differed by 0.01 e in the median, and by about 0.3 e at most, in perchlorates, where our DFT code's match a calculation with all the electrons."}, "notes": ["A Bader charge is not an oxidation state: in a salt it's usually smaller, and in an alloy it also counts how the atoms share the space.", "Our own script averages the atoms' charges, and gives any maximum of the density on a bond between two like atoms of a non-metal or metalloid to those atoms.", "The remaining notes are on the crystal's structure and ground state.", "r²SCAN can choose the wrong magnetic order, or give one to a crystal that really has none."], "caution": "The crystal's structure or ground state is in some doubt; see the notes after the results.", "values": {"mean_charges_e": {"Mg": 1.69, "Mn": 0.72, "N": -1.93}, "mean_basin_volumes_Å3": {"Mg": 5.5, "Mn": 16.1, "N": 18.4}}, "structure": {"cell": {"a": 6.857, "c": 4.302}, "sites": [["Mg", "6h", 0.8284, 0.6568, 0.25], ["Mn", "2c", "1/3", "2/3", 0.25], ["N", "6h", 0.1848, 0.3696, 0.25]], "relaxed_in": "r²SCAN", "starting_structure": "a guess, made by putting other elements into another crystal's structure, and relaxing or resizing it with learned potentials"}, "ground_state": {"method": "r²SCAN", "program": "our DFT code", "energy_above_hull_meV_per_atom": 119, "magnetic_order": "antiferromagnetic"}, "notes_on_the_results": {"notes": ["The remaining notes are on the crystal's structure and ground state.", "The crystal's relaxation began in space group P6_3/m with 14 atoms in the primitive cell, and ended within 0.03 Å of the higher symmetry of space group P6_3/mmc.", "Another structure of this formula, one built by analogy with a form of Ca₃MnN₃, in space group Cmcm, lies 36 meV per atom below the crystal.", "Without a U, the gap in r²SCAN of a compound with moments on an open d shell can be several times too narrow."]}, "run_times": {"this_property": ["Our DFT code, r²SCAN single point with Bader charges (14 atoms, 324 k-points, spin-polarised): 21 s on 16 vCPUs (AMD EPYC)."]}}